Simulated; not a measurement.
{"title": "Ordered monolayers of R–NH₂ (R = octyl) on bare Ag(111)", "method": "Plane-wave PAW DFT in VASP 6.6.1, at 0 K with no vibrations. rev-vdW-DF2 relaxed the structures, and r²SCAN+rVV10, optB88-vdW and BEEF-vdW are single points on those. The three vdW-DFs use VASP's recommended PAW datasets at 500 eV, and r²SCAN+rVV10 harder ones at 600 eV. The single points have real-space projectors, a dipole correction and on a metal a finer mesh of k-points than the relaxations. Smearing is Gaussian, of 0.15 eV on a metal and otherwise 0.03, and energies are extrapolated to none. At each density, rigid molecules with extended chains were packed from random starts, the learned potential PET-MAD-S with D3 relaxed and varied the best of those, and DFT relaxed the lowest few. The free molecule is the lowest of up to four conformers, with its chain extended.", "known_errors": "This kind of calculation missed our marks against measured monolayers, each of which was compared at its measured density, or else at the one with the lowest energy per molecule. For 33 layers the change of work function was off by 0.5 to 0.6 eV (69 to 87%, by the functional), mostly too negative, which is about as poor as guessing one value. Only 8 of those were measured from a clean face, and there rev-vdW-DF2 was off by 0.4 eV (56%). The tilts of 22 were off by 23° (109%), mostly too large. The thicknesses of 13 were off by 18%, and the densities of 18 by 19%, both mostly too small. The energies are unchecked. A second, harder search of 55 random layers found a packing over 0.1 eV lower for 3 of them, by up to 0.3 eV (16%). It moved their changes of work function, which depend strongly on the packing, by about 0.14 eV (12%) on average, and by up to 1.6 eV. Finer k-points moved 16 layers' energies by at most 0.02 eV (0.3% on average). The layer is a perfect crystal with at most three molecules in its cell, on a flat face. So small a cell can space the heads unevenly, which overstates a layer's crowding. A real layer has disordered chains, domains and pinholes, and may rebuild the face, as thiolates do on Cu, Ag and Au by binding adatoms. The search started from the stated form of the head, with acidic protons free to move, so another form may be lower. No barrier to forming the layer, or to its falling apart, was calculated. The energies leave out the entropy that a gas loses on binding, and any solvent, so they don't by themselves say which density forms. ", "face": {"name": "bare Ag(111)", "made": "The slab was cut from the bulk crystal, with 4 atomic layers. The lowest 2 are held at the bulk's places. It keeps the lattice constants of r²SCAN+rVV10, and was relaxed again in each layer's own cell."}, "molecule": {"formula": "C₈H₁₉N", "smiles": "NCCCCCCCC", "R": "octyl"}, "equation": "R–NH₂ → RNH₂*", "notation": "* marks what is on the face, and a negative energy is downhill from the clean face and the gas. A tilt is from the face's normal, and the thickness runs from the clean face's highest atom to each molecule's highest, both other than H, and is averaged over the cell's molecules. The change of work function is that of the vacuum level over the face, against that under the slab.", "layers": [{"molecules_per_nm²": 5.56, "area_per_molecule_Å²": 18.0, "molecules_in_the_cell": 2, "k_points": "6×9", "energy_of_the_equation_per_molecule_eV": {"rev-vdW-DF2": -1.14, "r²SCAN+rVV10": -1.23, "optB88-vdW": -1.46, "BEEF-vdW": -0.72}, "energy_per_area_in_rev-vdW-DF2_eV_per_nm²": -6.3, "change_of_work_function_eV": {"rev-vdW-DF2": -1.79, "r²SCAN+rVV10": -1.78, "optB88-vdW": -1.77, "BEEF-vdW": -1.68}, "work_function_of_the_clean_slab_eV": {"rev-vdW-DF2": 4.77, "r²SCAN+rVV10": 4.53, "optB88-vdW": 4.79, "BEEF-vdW": 4.65}, "tilt_of_each_tail_degrees": [24, 23], "thickness_Å": 12.1, "gauche_bonds_within_the_cell's_tails": 0, "each_molecule's_bonds_to_the_face_Å": ["N–Ag 2.41", "none"], "packings_relaxed_with_the_potential": 80, "DFT's_other_packings_above_it_eV_per_molecule": [0.04, 0.05], "notes_on_the_results": {"doubts": ["Not every molecule has a bond to the face, going by distances."]}}, {"molecules_per_nm²": 4.63, "area_per_molecule_Å²": 21.6, "molecules_in_the_cell": 1, "k_points": "10×10", "energy_of_the_equation_per_molecule_eV": {"rev-vdW-DF2": -1.03, "r²SCAN+rVV10": -1.13, "optB88-vdW": -1.34, "BEEF-vdW": -0.69}, "energy_per_area_in_rev-vdW-DF2_eV_per_nm²": -4.8, "change_of_work_function_eV": {"rev-vdW-DF2": -2.45, "r²SCAN+rVV10": -2.46, "optB88-vdW": -2.47, "BEEF-vdW": -2.34}, "work_function_of_the_clean_slab_eV": {"rev-vdW-DF2": 4.77, "r²SCAN+rVV10": 4.53, "optB88-vdW": 4.78, "BEEF-vdW": 4.64}, "tilt_of_each_tail_degrees": [36], "thickness_Å": 10.8, "gauche_bonds_within_the_cell's_tails": 0, "each_molecule's_bonds_to_the_face_Å": ["N–Ag 2.52"], "packings_relaxed_with_the_potential": 61, "DFT's_other_packings_above_it_eV_per_molecule": [0.0, 0.06]}, {"molecules_per_nm²": 3.97, "area_per_molecule_Å²": 25.2, "molecules_in_the_cell": 2, "k_points": "6×6", "energy_of_the_equation_per_molecule_eV": {"rev-vdW-DF2": -1.07, "r²SCAN+rVV10": -1.15, "optB88-vdW": -1.35, "BEEF-vdW": -0.74}, "energy_per_area_in_rev-vdW-DF2_eV_per_nm²": -4.2, "change_of_work_function_eV": {"rev-vdW-DF2": -1.68, "r²SCAN+rVV10": -1.68, "optB88-vdW": -1.7, "BEEF-vdW": -1.58}, "work_function_of_the_clean_slab_eV": {"rev-vdW-DF2": 4.78, "r²SCAN+rVV10": 4.53, "optB88-vdW": 4.8, "BEEF-vdW": 4.64}, "tilt_of_each_tail_degrees": [39, 50], "thickness_Å": 10.0, "gauche_bonds_within_the_cell's_tails": 0, "each_molecule's_bonds_to_the_face_Å": ["N–Ag 2.39", "none"], "packings_relaxed_with_the_potential": 80, "DFT's_other_packings_above_it_eV_per_molecule": [0.01, 0.01], "notes_on_the_results": {"doubts": ["Not every molecule has a bond to the face, going by distances."]}}], "between_the_densities": {"molecules_per_nm²_with_the_lowest_energy_per_molecule": {"rev-vdW-DF2": 5.56, "r²SCAN+rVV10": 5.56, "optB88-vdW": 5.56, "BEEF-vdW": 3.97}, "one_density_is_within_0.05_eV_of_the_lowest_in_every_method": true, "energy_of_each_added_molecule_eV": {"from 3.97 to 4.63 per nm²": {"rev-vdW-DF2": -0.8, "r²SCAN+rVV10": -1.0, "optB88-vdW": -1.3, "BEEF-vdW": -0.4}, "from 4.63 to 5.56 per nm²": {"rev-vdW-DF2": -1.7, "r²SCAN+rVV10": -1.7, "optB88-vdW": -2.1, "BEEF-vdW": -0.9}}, "note": "An added molecule's energy is a small difference between two layers, which magnifies their errors several times."}, "structure_of_one_layer": {"molecules_per_nm²": 4.63, "cell_Å": [[-4.324, 2.496, 0.0], [0.0, -4.993, 0.0], [0.0, 0.0, 36.0]], "atoms_Å": ["Ag -1.44 -0.83 1.00 held", "Ag 0.00 -1.66 3.35 held", "Ag -2.89 -0.01 5.73", "Ag -1.44 -0.83 8.06", "Ag -2.88 1.66 1.00 held", "Ag -1.44 0.83 3.35 held", "Ag -0.00 0.02 5.73", "Ag -2.88 1.67 8.05", "Ag 0.00 -3.33 1.00 held", "Ag -2.88 -1.66 3.35 held", "Ag -1.43 -2.50 5.73", "Ag 0.01 -3.30 8.17", "N -4.34 -1.21 10.66", "C -5.57 -0.87 11.37", "C -5.73 -1.48 12.76", "C -7.06 -1.11 13.42", "C -7.25 -1.75 14.80", "C -8.58 -1.37 15.46", "C -8.78 -2.00 16.84", "C -10.11 -1.61 17.48", "C -10.32 -2.22 18.87", "H -3.50 -0.82 11.10", "H -4.22 -2.22 10.57", "H -6.41 -1.18 10.72", "H -5.63 0.24 11.42", "H -5.65 -2.58 12.68", "H -4.89 -1.17 13.41", "H -7.89 -1.40 12.75", "H -7.12 -0.01 13.51", "H -7.19 -2.85 14.70", "H -6.42 -1.46 15.46", "H -8.64 -0.27 15.55", "H -9.42 -1.66 14.79", "H -7.95 -1.70 17.50", "H -8.73 -3.10 16.75", "H -10.94 -1.90 16.81", "H -10.16 -0.50 17.55", "H -9.53 -1.89 19.56", "H -10.28 -3.32 18.82", "H -11.29 -1.93 19.30"]}, "run_times": ["rev-vdW-DF2 relaxation of a molecule in VASP, with the learned potential PET-MAD-S choosing the steps, 2 runs (28 atoms): 209 to 240 s each on 32 vCPUs (AMD EPYC, Intel Xeon).", "single points of a molecule in VASP, in rev-vdW-DF2, optB88-vdW, BEEF-vdW (28 atoms): 288 s on 32 vCPUs (AMD EPYC).", "single points of a molecule in VASP, in r²SCAN+rVV10 (28 atoms): 267 s on 32 vCPUs (AMD EPYC).", "search over packings with the learned potential PET-MAD-S and D3, 2 runs (76 to 84 atoms): 314 to 548 s each on 32 vCPUs (AMD EPYC).", "rev-vdW-DF2 relaxation in VASP, with the learned potential PET-MAD-S choosing the steps, 6 runs (76 to 84 atoms): 1,087 to 2,631 s each on 32 vCPUs (AMD EPYC, Intel Xeon).", "rev-vdW-DF2 relaxation in VASP, with the learned potential PET-MAD-S choosing the steps, 10 runs (12 to 40 atoms): 238 to 1,319 s each on 16 vCPUs (AMD EPYC).", "single points in VASP, in rev-vdW-DF2, optB88-vdW, BEEF-vdW, 3 runs (76 to 84 atoms): 958 to 2,193 s each on 32 vCPUs (AMD EPYC, Intel Xeon).", "single points in VASP, in r²SCAN+rVV10, 6 runs (12 to 84 atoms): 1,490 to 3,651 s each on 32 vCPUs (AMD EPYC).", "single points in VASP, in rev-vdW-DF2, with spin, 2 runs (76 to 84 atoms): 528 to 1,054 s each on 32 vCPUs (AMD EPYC).", "single points in VASP, in rev-vdW-DF2, optB88-vdW, BEEF-vdW, 5 runs (12 to 40 atoms): 1,131 to 2,401 s each on 16 vCPUs (AMD EPYC, Intel Xeon).", "search over packings with the learned potential PET-MAD-S and D3 (40 atoms): 177 s on 16 vCPUs (AMD EPYC).", "single points in VASP, in rev-vdW-DF2, with spin (40 atoms): 349 s on 16 vCPUs (AMD EPYC)."]}